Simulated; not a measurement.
{"formula": "Ca3La4O9", "space_group": "R3", "property": "surface energy and band edges", "of": {"face": "(1 0 -1 4)", "terminations": ["half a plane of LaO, with O at 0.54 Å, CaO at 0.95 Å, La at 1.06 Å and O at 1.30 Å beneath it as cut", "half a plane of LaO, with O at 0.54 Å, CaO at 0.97 Å, La at 1.08 Å and O at 1.25 Å beneath it as cut"]}, "method": {"name": "r²SCAN on a slab", "program": "dft"}, "notes": ["The cut leaves half of one plane on each side, and a face that ends in a whole plane can have very different values.", "The cut breaks 11.0 La–O (2.28 to 2.92 Å) and 5.1 Ca–O (2.26 to 2.85 Å) bonds per nm², for the two new faces together.", "The slab's two sides differ, so its energy and stress are their means, and any pair of numbers is in the order of the terminations.", "The slab is bare and stoichiometric. A learned potential (PET-OMat) chose its cut and starting positions, from which r²SCAN relaxed it, with its middle held.", "The remaining notes are on the crystal's structure and ground state.", "The gap in r²SCAN is typically 20 to 30% too narrow, by our tests."], "caution": "Some of these results are doubtful; see the notes after them.", "structure": {"cell": {"a": 6.029, "c": 26.612}, "sites": [["Ca", "3a", 0, 0, 0], ["Ca", "3a", 0, 0, 0.1808], ["Ca", "3a", 0, 0, 0.5635], ["La", "3a", 0, 0, 0.3064], ["La", "3a", 0, 0, 0.4365], ["La", "3a", 0, 0, 0.7376], ["La", "3a", 0, 0, 0.8722], ["O", "9b", 0.0229, 0.6668, 0.036], ["O", "9b", 0.0269, 0.3381, 0.9225], ["O", "9b", 0.0233, 0.6948, 0.4857]], "relaxed_in": "r²SCAN", "starting_structure": "a guess, made by putting other elements into a known structure and scaling its cell", "slab": {"atoms": 96, "thickness_A": 12.3, "surface_cell": {"a": 12.06, "b": 12.79, "gamma": 61.9}}}, "values": {"mean_surface_energy_J_per_m2": null, "ionisation_energy_eV": null, "electron_affinity_eV": null}, "ground_state": {"method": "r²SCAN", "program": "dft", "energy_above_hull_meV_per_atom": 186, "magnetic_order": "none"}, "notes_on_the_results": {"notes": ["Those differ slightly, which adds to the error of any difference between the runs, and can by itself fail a check.", "More than 3.5 Å below the face, neighbouring atoms move 0.5 Å against each other as the slab relaxes, so it may no longer be a piece of this crystal. So its figures are unreliable, and none is given as a value.", "The remaining notes are on the crystal's structure and ground state.", "The crystal's relaxation moved far from the starting structure."], "on_the_method": {"known_error": "None applies, since it gives no value."}}, "run_times": {"this_property": ["The learned potential PET-OMat, first guess at the structure, which DFT may not use (16 atoms): 8 s on 4 vCPUs (Intel Xeon).", "The learned potential PET-OMat, screening and relaxations of candidate slabs, 5 runs (at most 128 atoms): from 2.1 min (1 face) to 18 min (15 faces) on 16 vCPUs (AMD EPYC), summing to 32 min.", "r²SCAN single point, 2 runs (48 atoms, cell with vacuum): 57 s (16 k-points) and 2.9 min (81 k-points) on 16 vCPUs (AMD EPYC).", "r²SCAN single point, 5 runs (16 atoms): from 22 s (48 k-points) to 28 s (60 k-points) on 4 vCPUs (AMD EPYC), summing to 2.0 min.", "r²SCAN single point, 17 runs: from 10 s (32 atoms, 24 k-points) to 8.6 min (80 atoms, 54 k-points, cell with vacuum) on 16 vCPUs (AMD EPYC), summing to 37 min.", "r²SCAN relaxation in a fixed cell, 3 runs (cell with vacuum): from 97 s (96 atoms, 3 k-points, 8 steps) to 4.8 min (144 atoms, 3 k-points, 13 steps) on 16 vCPUs (AMD EPYC), summing to 8.6 min.", "r²SCAN single point with band energies (144 atoms, 4 k-points, bands at 11 k-points, cell with vacuum): 4.5 min on 16 vCPUs (AMD EPYC).", "r²SCAN single point with band energies, 2 runs (16 atoms, bands at 1 k-point): 8 s (32 k-points) and 8 s (25 k-points) on 4 vCPUs (AMD EPYC).", "HSE06 single point with band energies (16 atoms, 25 k-points, bands at 2 k-points): 23 s on 16 vCPUs (AMD EPYC).", "Together these used 23 vCPU-hours.", "These runs were for 8 cuts of its faces together."]}}